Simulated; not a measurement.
{"series": "Adsorption of the methylchlorosilanes on hydroxylated bixbyite In₂O₃(111), with 3.4 bridging OH per nm²", "what_changes": "the number of Cl", "about": "These values are gathered from the members' own records, and the series may have further members that aren't given here. A pair of members is compared in the methods that have both. The methods disagree on it if two put it in opposite orders, each by more than any stated margin, and it's otherwise too close to tell if one is within that margin. Signs are counted likewise. A percentage is null where the mean size is within the margin. Agreement between methods doesn't show that they're right.", "quantities": [{"quantity": "adsorption energy, in eV", "methods_and_checks": ["Plane-wave PAW DFT, with one adsorbate in a periodic slab's cell. A learned potential proposed the poses, r²SCAN+rVV10 relaxed the best, and the other functionals took its lowest structure, which they relaxed again on metals and left as it was elsewhere, so another form may be lower in them. Each value is for the lowest structure found in which the adsorbate stays whole, counted from the clean slab and the free adsorbate, and is negative for binding. A member that reacted in every start, or in effect in its lowest structure, is missing. Reactions weren't searched for and no barrier was calculated, so a member with no remark on a lower product may be only metastable too. Members can also differ in their cell, as each one's coverage shows, and unlike surfaces in their slab's thickness and in how fully they're ended."], "members": [{"member": "SiMe4", "note": "0.6 per nm²; no bond to the surface; its class is unchecked against measurements; its own record has a doubt", "r²SCAN+rVV10": -0.6, "rev-vdW-DF2": -0.46, "RPBE-D3": -0.56, "HSE06-D3": -0.69, "ωB97M-V": -0.62}, {"member": "SiMe3Cl", "note": "0.6 per nm²; Cl partly bonded to the surface's In at 2.98 Å; the search also met a lower product of a reaction, at -1.96 eV in r²SCAN+rVV10; its class is unchecked against measurements", "r²SCAN+rVV10": -0.68, "rev-vdW-DF2": -0.53, "RPBE-D3": -0.58, "HSE06-D3": -0.76, "ωB97M-V": -0.7}, {"member": "SiCl4", "note": "0.6 per nm²; Si bonded to the surface's O at 1.62 Å, hydrogen-bonded, with 1 Si–Cl bond much stretched, with 1 In–O bond of the slab opened; the search also met a lower product of a reaction, at -2.89 eV in r²SCAN+rVV10; its class is unchecked against measurements; its own record has a doubt", "r²SCAN+rVV10": -1.51, "rev-vdW-DF2": -1.19, "RPBE-D3": -1.05, "HSE06-D3": -1.73, "ωB97M-V": -1.55}], "agreement": {"margin": 0.05, "all methods": {"on_each_member's_sign": {"agree": 3, "disagree": 0}, "on_each_pair's_order": {"agree": 2, "disagree": 0, "too_close_to_tell": 1}}, "rev-vdW-DF2 against r²SCAN+rVV10": {"on_each_member's_sign": {"agree": 3, "disagree": 0}, "on_each_pair's_order": {"agree": 3, "disagree": 0}, "mean_difference": 0.203, "mean_absolute_difference_as_percent_of_the_mean_size": 21.9, "mean_absolute_difference_in_changes_between_members_as_percent_of_their_mean_size": 19.8}, "RPBE-D3 against r²SCAN+rVV10": {"on_each_member's_sign": {"agree": 3, "disagree": 0}, "on_each_pair's_order": {"agree": 2, "disagree": 0, "too_close_to_tell": 1}, "mean_difference": 0.2, "mean_absolute_difference_as_percent_of_the_mean_size": 21.5, "mean_absolute_difference_in_changes_between_members_as_percent_of_their_mean_size": 46.2}, "HSE06-D3 against r²SCAN+rVV10": {"on_each_member's_sign": {"agree": 3, "disagree": 0}, "on_each_pair's_order": {"agree": 3, "disagree": 0}, "mean_difference": -0.13, "mean_absolute_difference_as_percent_of_the_mean_size": 14.0, "mean_absolute_difference_in_changes_between_members_as_percent_of_their_mean_size": 15.4}, "ωB97M-V against r²SCAN+rVV10": {"on_each_member's_sign": {"agree": 3, "disagree": 0}, "on_each_pair's_order": {"agree": 3, "disagree": 0}, "mean_difference": -0.0267, "mean_absolute_difference_as_percent_of_the_mean_size": 2.9, "mean_absolute_difference_in_changes_between_members_as_percent_of_their_mean_size": 2.2}}}]}